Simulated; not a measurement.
{"material": "Pm-3m TiRu(100) on R-3m KPrTe₂(10-14)", "family": "metals on semiconductors and insulators", "design": {"substrate": "KPrTe2", "film": "TiRu", "fit": 1}, "method": "One abrupt interface between two stoichiometric slabs in vacuum, at 0 K, with the film strained to the substrate. Indices are on the axes of each space group's standard setting. Each crystal was relaxed beforehand in r²SCAN+rVV10 in VASP. The learned potential PET-MAD ranked its faces and endings, and with D3 chose the arrangement, and but for magnetic metals and some other magnets set the film's thinning and inner displacements and each slab's far face, which DFT holds as they are. r²SCAN+rVV10 in our DFT code (PAW, 480 eV, dipole correction) relaxed up to 6 Å on each side of the interface, and the same atoms of each slab alone, for up to three pairs of endings. The values are those of the pair with the highest work of separation less the cost of its two cuts, which is the potential's less what the bare slabs gain in DFT. Band edges are those of the unstrained bulk crystals in HSE06, plus any spin–orbit shift from r²SCAN in VASP, lined up by the atoms' potentials in each slab's middle, and followed to the interface along any field there.", "check_against_measurements": {"summary": "The barriers were compared with published measurements on 249 pairs, whatever face was measured and with a pair's two barriers related by its measured gap, and were 0.45 eV off for electrons and 0.53 for holes (root mean square), with the largest misses on wide gaps. Their differences between two substrates under one metal beat predicting none, though for electrons only narrowly without the gaps of over 5 eV, but those between two metals on one substrate didn't: they were 0.44 eV off against 0.38, though 70% of those measured at 0.2 eV or more had the right sign. The works were compared with those of 62 pairs, mostly from liquid drops on ceramics or glass and then raised by 28% (the median by which the solid metals' calculated surface energies exceed their liquids' measured surface tensions), and were 0.76 J/m² too high on average, most of all on nitrides, SiC and diamond, and their differences were worse than predicting none (1.04 against 0.54 J/m²). The dipole is unchecked. Where two metals' barriers were calculated to differ by 0.65 eV or more, the measured difference was typically a third of that, so a ranking of metals is the calculation's, and may not hold in real contacts. The 25 electron barriers that were calculated at 0.6 eV or less, with 1.5 eV or more for holes, were 0.5 eV too low on average. About a fifth of the library was added after this comparison: most of its magnets, ordered alloys and semimetals, every crystal of over 24 atoms, and those with Pr, Nd or a noble gas. Eleven electron barriers with those metals, seven of them Cr's, were then 0.77 eV off, or 0.43 without Cr on BN, which was 2.2 eV too low. Three more were stopped unfinished.", "properties": {"electron barrier": {"bar": "missed, with an error in a change of substrate of 0.63 eV, against a bar of 0.40 and 1.31 for predicting no change", "least_change_taken_as_resolved": "0.65 eV"}, "hole barrier": {"bar": "missed, with an error in a change of substrate of 0.80 eV, against a bar of 0.40 and 1.71 for predicting no change", "least_change_taken_as_resolved": "0.8 eV"}}, "failed": {"a barrier's change between two metals on one substrate": "an error of 0.44 eV, against a bar of 0.40 and 0.38 for predicting no change", "work of separation": "an error in a change of 1.04 J/m², against a bar of 0.45 and 0.54 for predicting no change"}}, "known_limit": "Against measurements of liquid metals on crystals with a gap, this method's works of separation did worse than predicting no change. They are those of ideal, clean faces, and can be many times the measured ones, above all on diamond, SiC and nitrides.", "warnings": ["The 4f electrons of Pr are held in the core, as for a trivalent atom, by pslibrary's PAW files with an added f projector that was set by agreement with VASP.", "In real KPrTe₂, 4f levels can lie inside this gap, which may then be narrower, and neither code has them.", "Nothing tests how far the two crystals would react in time, or whether this interface could be grown. Other faces, endings or oxygen contents can give very different values."], "substrate": {"formula": "KPrTe2", "space_group": "R-3m", "lattice_lengths_A": [4.626, 4.626, 24.361], "face": "(10-14)", "cells_in_the_ending": 1, "outer_planes_before_relaxing": "KPrTe₂, KPrTe₂ at 3.5 Å", "on_the_relaxed_bare_face": "each element's outermost atom lies at a depth of 0.0 Å for Te, 0.1 Å for K and 0.4 Å for Pr", "hse06_gap_eV": 1.6, "r2scan_rvv10_gap_without_spin_orbit_coupling_eV": 1.53, "spin_orbit_coupling_included": true, "bare_ionisation_energy_eV": 4.71, "bare_electron_affinity_eV": 3.11}, "film": {"formula": "TiRu", "space_group": "Pm-3m", "lattice_lengths_A": [3.064, 3.064, 3.064], "face": "(100)", "cells_in_the_ending": 1, "outer_planes_before_relaxing": "Ru, Ti at 1.5 Å", "on_the_relaxed_bare_face": "each element's outermost atom lies at a depth of 0.0 Å for Ru and 1.3 Å for Ti", "note": "The lattice lengths are the unstrained crystal's, and the bare levels the strained film's.", "bare_work_function_eV": 3.93}, "fit": "10 cells of TiRu(100) on 2 of KPrTe₂(10-14), with [03-1] along [1-210], in 89.9 Å² and 136 atoms; the film is strained by +0.3% and −4.5% in the plane and +1.0% along its normal", "values": {"electron_barrier_eV": 0.45, "hole_barrier_eV": 1.15, "work_of_separation_J_per_m2": 1.66, "shortest_distance_across_A": 2.59, "interface_dipole_eV": 0.37}, "standard_errors": {}, "definitions": {"electron_barrier_eV": "The substrate's conduction edge less the Fermi level.", "hole_barrier_eV": "The Fermi level less the substrate's valence edge.", "work_of_separation_J_per_m2": "The energy to part the interface into two relaxed slabs, with the film still strained.", "shortest_distance_across_A": "The shortest distance between an atom of the substrate and one of the film.", "interface_dipole_eV": "How far joining raises the film's levels against the substrate's, from where a common vacuum level puts them."}, "search": ["the learned potential PET-MAD, with D3's dispersion, relaxed 32 placings of 2 pairs of endings, and has a work of separation of 1.88 J/m² for this one", "KPrTe₂ ends, before relaxing and in one cell of its face, in KPrTe₂, KPrTe₂ at 3.5 Å", "TiRu ends, before relaxing and in one cell of its face, in Ru, Ti at 1.5 Å", "the potential has no spin, and was given La in place of Pr"], "other_endings": ["in the same DFT with TiRu ending in Ti, Ru at 1.5 Å, which ranks 0.49 J/m² behind: electron barrier 0.31 eV, hole barrier 1.29 eV, dipole +0.80 eV and work of separation 1.17 J/m², with a bare work function of 4.22 eV for TiRu and Ti–Te nearest across (its joined cell's furthest atom, of K, moved 0.33 Å)"], "bonding": "shortest distance across 2.59 Å (Ru–Pr, the film's atom first); contacts within 1.17 times their covalent radii and 0.7 Å of both atoms' shortest: Ru–Pr 5.6 per nm² at 2.59–3.13 Å, Ru–Te 8.9 per nm² at 2.73–2.85 Å, Ru–K 5.6 per nm² at 2.89–3.45 Å, Ti–Pr 1.1 per nm² at 3.55 Å, Ti–K 1.1 per nm² at 3.92 Å", "structure": {"cell_A": [[9.252, 0.0, 0.0], [0.0, 9.72, 0.0], [0.0, 0.0, 48.0]], "symbols": "Te K Pr Te Te K Pr Te Te K Pr Te Te K Pr Te Te K Pr Te Te K Pr Te Te K Pr Te Te K Pr Te Te K Pr Te Te K Pr Te Te K Pr Te Te K Pr Te Te K Pr Te Te K Pr Te Ti Ru Ti Ru Ti Ru Ti Ru Ti Ru Ti Ru Ti Ru Ti Ru Ti Ru Ti Ru Ti Ru Ti Ru Ti Ru Ti Ru Ti Ru Ti Ru Ti Ru Ti Ru Ti Ru Ti Ru Ti Ru Ti Ru Ti Ru Ti Ru Ti Ru Ti Ru Ti Ru Ti Ru Ti Ru Ti Ru Ti Ru Ti Ru Ti Ru Ti Ru Ti Ru Ti Ru Ti Ru Ti Ru Ti Ru Ti Ru", "substrate_atoms": 56, "positions_from_the_learned_potential_A": [[2.32, 8.75, 7.29], [0.01, 6.1, 7.45], [0.0, 1.12, 7.69], [2.31, 3.39, 7.61], [4.63, 1.26, 10.81], [2.31, 8.35, 10.83], [2.31, 3.52, 10.84], [9.25, 5.74, 10.97], [2.31, 3.55, 14.09], [0.0, 0.91, 14.23], [0.0, 5.77, 14.23], [2.31, 8.0, 14.36], [4.63, 5.75, 17.44], [2.31, 3.11, 17.57], [2.31, 7.97, 17.57], [0.0, 0.48, 17.71], [2.31, 7.95, 20.79], [0.0, 5.32, 20.92], [0.0, 0.46, 20.92], [2.31, 2.68, 21.06], [4.62, 0.48, 24.13], [2.3, 7.54, 24.24], [2.31, 2.72, 24.31], [9.25, 4.92, 24.49], [2.33, 2.58, 27.67], [9.23, 0.05, 27.29], [9.25, 4.97, 27.82], [2.3, 7.31, 27.72], [6.94, 8.75, 7.29], [4.63, 6.1, 7.45], [4.63, 1.12, 7.69], [6.94, 3.39, 7.61], [9.25, 1.26, 10.81], [6.94, 8.35, 10.83], [6.94, 3.52, 10.84], [4.62, 5.74, 10.97], [6.94, 3.55, 14.09], [4.63, 0.91, 14.23], [4.63, 5.77, 14.23], [6.94, 8.0, 14.36], [9.25, 5.75, 17.44], [6.94, 3.11, 17.57], [6.94, 7.97, 17.57], [4.63, 0.48, 17.71], [6.94, 7.95, 20.79], [4.63, 5.32, 20.92], [4.63, 0.46, 20.92], [6.94, 2.68, 21.06], [9.25, 0.49, 24.09], [6.95, 7.54, 24.25], [6.94, 2.72, 24.31], [4.62, 4.93, 24.49], [6.93, 2.61, 27.64], [4.63, 0.06, 27.42], [4.61, 4.98, 27.77], [6.91, 7.29, 27.74], [5.56, 6.86, 40.71], [4.63, 4.91, 39.24], [5.56, 6.86, 37.66], [4.63, 4.92, 36.12], [5.56, 6.86, 34.56], [4.63, 4.92, 33.08], [5.56, 6.9, 31.45], [4.63, 4.92, 30.17], [6.48, 3.94, 40.71], [5.56, 2.0, 39.24], [6.48, 3.95, 37.66], [5.56, 2.0, 36.12], [6.48, 3.94, 34.55], [5.55, 2.0, 33.07], [6.52, 3.92, 31.44], [5.6, 2.06, 30.07], [7.41, 1.03, 40.71], [6.48, 8.8, 39.24], [7.41, 1.03, 37.66], [6.48, 8.8, 36.12], [7.41, 1.03, 34.56], [6.48, 8.82, 33.08], [7.39, 1.03, 31.42], [6.53, 8.72, 30.09], [2.78, 5.89, 40.71], [1.85, 3.94, 39.24], [2.78, 5.89, 37.66], [1.86, 3.94, 36.12], [2.78, 5.89, 34.56], [1.85, 3.95, 33.08], [2.74, 5.91, 31.44], [1.89, 3.91, 30.06], [3.7, 2.97, 40.71], [2.78, 1.03, 39.24], [3.71, 2.97, 37.66], [2.78, 1.03, 36.12], [3.7, 2.97, 34.55], [2.78, 1.02, 33.07], [3.7, 2.93, 31.43], [2.73, 1.13, 30.07], [4.63, 0.06, 40.71], [3.7, 7.83, 39.24], [4.63, 0.06, 37.66], [3.71, 7.83, 36.12], [4.63, 0.06, 34.54], [3.71, 7.84, 33.08], [4.63, 0.06, 31.32], [3.66, 7.79, 30.09], [0.0, 4.92, 40.71], [8.33, 2.97, 39.24], [0.01, 4.92, 37.66], [8.33, 2.97, 36.12], [0.0, 4.92, 34.55], [8.34, 2.97, 33.08], [0.0, 4.91, 31.38], [8.29, 2.97, 30.06], [0.93, 2.0, 40.71], [0.0, 0.05, 39.24], [0.93, 2.0, 37.66], [0.0, 0.06, 36.12], [0.93, 2.0, 34.56], [0.0, 0.06, 33.1], [0.92, 2.01, 31.43], [0.01, 0.06, 30.23], [1.85, 8.8, 40.71], [0.93, 6.86, 39.24], [1.86, 8.81, 37.66], [0.93, 6.86, 36.12], [1.86, 8.8, 34.56], [0.92, 6.86, 33.09], [1.88, 8.81, 31.43], [0.96, 6.88, 30.08], [8.33, 7.83, 40.71], [7.41, 5.89, 39.24], [8.33, 7.83, 37.66], [7.41, 5.89, 36.12], [8.33, 7.83, 34.56], [7.41, 5.88, 33.08], [8.34, 7.83, 31.45], [7.37, 5.94, 30.08]], "relaxed_positions_A": [[2.32, 8.75, 7.29], [0.01, 6.1, 7.45], [0.0, 1.12, 7.69], [2.31, 3.39, 7.61], [4.63, 1.26, 10.81], [2.31, 8.35, 10.83], [2.31, 3.52, 10.84], [9.25, 5.74, 10.97], [2.31, 3.55, 14.09], [0.0, 0.91, 14.23], [0.0, 5.77, 14.23], [2.31, 8.0, 14.36], [4.63, 5.75, 17.44], [2.31, 3.11, 17.57], [2.31, 7.97, 17.57], [0.0, 0.48, 17.71], [2.31, 7.95, 20.79], [0.0, 5.32, 20.92], [0.0, 0.46, 20.92], [2.31, 2.68, 21.06], [4.62, 0.45, 24.1], [2.3, 7.5, 24.23], [2.3, 2.67, 24.29], [9.25, 4.85, 24.48], [2.34, 2.55, 27.62], [9.24, 0.01, 27.29], [9.25, 4.9, 27.81], [2.31, 7.22, 27.69], [6.94, 8.75, 7.29], [4.63, 6.1, 7.45], [4.63, 1.12, 7.69], [6.94, 3.39, 7.61], [9.25, 1.26, 10.81], [6.94, 8.35, 10.83], [6.94, 3.52, 10.84], [4.62, 5.74, 10.97], [6.94, 3.55, 14.09], [4.63, 0.91, 14.23], [4.63, 5.77, 14.23], [6.94, 8.0, 14.36], [9.25, 5.75, 17.44], [6.94, 3.11, 17.57], [6.94, 7.97, 17.57], [4.63, 0.48, 17.71], [6.94, 7.95, 20.79], [4.63, 5.32, 20.92], [4.63, 0.46, 20.92], [6.94, 2.68, 21.06], [9.25, 0.44, 24.07], [6.95, 7.5, 24.24], [6.95, 2.67, 24.28], [4.63, 4.87, 24.41], [6.92, 2.56, 27.61], [4.63, 0.0, 27.4], [4.61, 4.92, 27.58], [6.91, 7.22, 27.72], [5.56, 6.81, 40.7], [4.63, 4.87, 39.23], [5.56, 6.82, 37.65], [4.63, 4.87, 36.11], [5.56, 6.81, 34.54], [4.63, 4.87, 33.07], [5.55, 6.85, 31.44], [4.63, 4.87, 30.17], [6.48, 3.9, 40.7], [5.56, 1.95, 39.23], [6.48, 3.9, 37.65], [5.56, 1.95, 36.11], [6.48, 3.9, 34.54], [5.55, 1.94, 33.04], [6.51, 3.88, 31.43], [5.61, 2.0, 30.04], [7.41, 0.98, 40.7], [6.48, 8.76, 39.23], [7.41, 0.98, 37.65], [6.48, 8.76, 36.11], [7.4, 0.98, 34.54], [6.48, 8.77, 33.05], [7.39, 0.96, 31.41], [6.52, 8.66, 30.06], [2.78, 5.84, 40.7], [1.85, 3.9, 39.23], [2.78, 5.84, 37.65], [1.86, 3.9, 36.11], [2.78, 5.84, 34.54], [1.85, 3.9, 33.04], [2.75, 5.85, 31.43], [1.9, 3.85, 30.02], [3.7, 2.93, 40.7], [2.78, 0.98, 39.23], [3.71, 2.93, 37.65], [2.78, 0.98, 36.11], [3.7, 2.93, 34.54], [2.78, 0.97, 33.04], [3.71, 2.88, 31.43], [2.73, 1.08, 30.04], [4.63, 0.01, 40.7], [3.7, 7.78, 39.23], [4.63, 0.01, 37.65], [3.71, 7.79, 36.11], [4.63, 0.01, 34.53], [3.71, 7.8, 33.05], [4.63, 0.01, 31.32], [3.66, 7.74, 30.05], [0.0, 4.87, 40.7], [8.33, 2.92, 39.23], [0.01, 4.87, 37.65], [8.33, 2.93, 36.11], [0.01, 4.87, 34.53], [8.34, 2.93, 33.04], [0.01, 4.86, 31.36], [8.28, 2.91, 30.02], [0.93, 1.95, 40.7], [0.0, 0.01, 39.23], [0.93, 1.96, 37.65], [0.0, 0.01, 36.11], [0.93, 1.95, 34.54], [0.0, 0.01, 33.07], [0.92, 1.97, 31.41], [0.0, 0.0, 30.18], [1.85, 8.76, 40.7], [0.93, 6.81, 39.23], [1.86, 8.76, 37.65], [0.93, 6.81, 36.11], [1.86, 8.76, 34.54], [0.93, 6.81, 33.05], [1.88, 8.77, 31.42], [0.98, 6.83, 30.05], [8.33, 7.79, 40.7], [7.41, 5.84, 39.23], [8.33, 7.79, 37.65], [7.41, 5.84, 36.11], [8.33, 7.79, 34.54], [7.41, 5.83, 33.05], [8.34, 7.77, 31.43], [7.36, 5.88, 30.05]], "largest_force_eV_per_A": 0.064}, "run_times": ["structure search with the learned potential PET-MAD and D3 (136 atoms): 152 s on 16 vCPUs (Intel Xeon).", "r²SCAN+rVV10 potentials and edges of a bulk crystal in our DFT code (4 atoms): 7 s on 16 vCPUs (Intel Xeon).", "HSE06 band edges of a bulk crystal in our DFT code (4 atoms): 36 s on 16 vCPUs (AMD EPYC).", "r²SCAN+rVV10 relaxation of a slab in our DFT code, 5 runs (56 to 136 atoms): 53 to 1,015 s each on 16 vCPUs (AMD EPYC, Intel Xeon).", "r²SCAN+rVV10 single point of a slab in our DFT code, 2 runs (136 atoms): 206 to 504 s each on 60 vCPUs (AMD EPYC, Intel Xeon).", "r²SCAN+rVV10 single point of a slab in our DFT code, 3 runs (56 to 80 atoms): 70 to 307 s each on 16 vCPUs (AMD EPYC, Intel Xeon)."]}